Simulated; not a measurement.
{"series": "Adsorption of MoO2Cl2 on rutile SnO₂(110)", "what_changes": "how the surface is ended", "about": "These values are gathered from the members' own records, and the series may have further members that aren't given here. A pair of members is compared in the methods that have both. The methods disagree on it if two put it in opposite orders, each by more than any stated margin, and it's otherwise too close to tell if one is within that margin. Signs are counted likewise. A percentage is null where the mean size is within the margin. Agreement between methods doesn't show that they're right.", "quantities": [{"quantity": "adsorption energy, in eV", "methods_and_checks": ["Plane-wave PAW DFT, with one adsorbate in a periodic slab's cell. A learned potential proposed the poses, r²SCAN+rVV10 relaxed the best, and the other functionals took its lowest structure, which they relaxed again on metals and left as it was elsewhere, so another form may be lower in them. Each value is for the lowest structure found in which the adsorbate stays whole, counted from the clean slab and the free adsorbate, and is negative for binding. A member that reacted in every start, or in effect in its lowest structure, is missing. Reactions weren't searched for and no barrier was calculated, so a member with no remark on a lower product may be only metastable too. Members can also differ in their cell, as each one's coverage shows, and unlike surfaces in their slab's thickness and in how fully they're ended."], "members": [{"member": "bare rutile SnO₂(110)", "note": "0.8 per nm²; Mo bonded to the surface's O at 1.81 Å, with 1 Mo–O bond much stretched, with 2 Sn–O bonds of the slab opened; the search also met a lower product of a reaction, at -3.40 eV in r²SCAN+rVV10; its class is unchecked against measurements; its own record has a doubt", "r²SCAN+rVV10": -2.05, "rev-vdW-DF2": -1.62, "RPBE-D3": -1.45, "HSE06-D3": -2.13, "ωB97M-V": -2.03}, {"member": "fluorinated rutile SnO₂(110), with 4.7 terminal F and 4.7 bridging F per nm²", "note": "0.8 per nm²; O bonded to the surface's Sn at 2.13 Å; the search also met a lower product of a reaction, at -0.85 eV in r²SCAN+rVV10; its class is unchecked against measurements", "r²SCAN+rVV10": -0.73, "rev-vdW-DF2": -0.39, "RPBE-D3": -0.08, "HSE06-D3": -0.65, "ωB97M-V": -0.62}, {"member": "hydroxylated rutile SnO₂(110), with 4.7 terminal OH and 4.7 bridging OH per nm²", "note": "0.8 per nm²; Mo bonded to the surface's O at 2.22 Å, hydrogen-bonded; its class is unchecked against measurements", "r²SCAN+rVV10": -1.0, "rev-vdW-DF2": -0.6, "RPBE-D3": -0.47, "HSE06-D3": -1.1, "ωB97M-V": -1.05}], "agreement": {"margin": 0.05, "all methods": {"on_each_member's_sign": {"agree": 3, "disagree": 0}, "on_each_pair's_order": {"agree": 3, "disagree": 0}}, "rev-vdW-DF2 against r²SCAN+rVV10": {"on_each_member's_sign": {"agree": 3, "disagree": 0}, "on_each_pair's_order": {"agree": 3, "disagree": 0}, "mean_difference": 0.39, "mean_absolute_difference_as_percent_of_the_mean_size": 31.0, "mean_absolute_difference_in_changes_between_members_as_percent_of_their_mean_size": 6.8}, "RPBE-D3 against r²SCAN+rVV10": {"on_each_member's_sign": {"agree": 3, "disagree": 0}, "on_each_pair's_order": {"agree": 3, "disagree": 0}, "mean_difference": 0.593, "mean_absolute_difference_as_percent_of_the_mean_size": 47.1, "mean_absolute_difference_in_changes_between_members_as_percent_of_their_mean_size": 9.1}, "HSE06-D3 against r²SCAN+rVV10": {"on_each_member's_sign": {"agree": 3, "disagree": 0}, "on_each_pair's_order": {"agree": 3, "disagree": 0}, "mean_difference": -0.0333, "mean_absolute_difference_as_percent_of_the_mean_size": 6.9, "mean_absolute_difference_in_changes_between_members_as_percent_of_their_mean_size": 13.6}, "ωB97M-V against r²SCAN+rVV10": {"on_each_member's_sign": {"agree": 3, "disagree": 0}, "on_each_pair's_order": {"agree": 3, "disagree": 0}, "mean_difference": 0.0267, "mean_absolute_difference_as_percent_of_the_mean_size": 4.8, "mean_absolute_difference_in_changes_between_members_as_percent_of_their_mean_size": 12.1}}}]}